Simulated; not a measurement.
{"formula": "SrZr2N3", "space_group": "Immm", "property": "orbital make-up of the electronic states", "method": {"name": "r²SCAN, with Löwdin's projections of the states", "program": "our DFT code", "known_error": "In our tests on 61 crystals, our DFT code and VASP agreed within 0.05 eV on a centre and 1 point on a share nine times in ten, but another choice of orbitals often changes a share by 10 to 60% of itself, and typically moves a centre by 0.1 eV, or by 0.3 for an early metal's d and 0.7 for a metal's p."}, "notes": ["Our DFT code projects the states on free atoms' orbitals, made orthogonal by Löwdin's method, and our own script averages over energy, so counts and shares are approximate.", "A shell's centre is the mean energy of the middle 80% of its filled states, over all its element's atoms, and its marks are the means around their 10% and 90% points. Its count includes its share of the bonds, so a formally empty shell has one too.", "What a shell has below the lowest energy that is counted, as in the 2s bands of N, O and F, is left out, so its count can be short.", "Energies are from the Fermi level, and states are counted down to −12 eV. A shell may have gaps between its marks, so its centre is a mean and needn't be a level. Weight in a distant band can pull a mark far out, and the centre too.", "Densities of states are of both spins, and are converged to about 5%, except beside narrow peaks and in dips. Those at the Fermi level are averaged over about 0.1 eV, so beside a steep edge they take in its tail.", "The rest of the states lies in shells that aren't named, such as most elements' outer s, or in no orbital, as between the atoms. Most metals' empty p shells aren't projected on, so their neighbours' counts and shares take in part of that weight.", "The empty d shell of Sr is projected on for the shares, and not for the counts.", "The d shell of Sr is wide enough to take in part of the neighbours' states, so its weight at the Fermi level can be too high."], "values": {"filled_shells": {"Zr 4d": {"electrons_per_atom": 2.4, "centre_eV": -4.19, "lower_mark_eV": -5.8, "upper_mark_eV": -0.6}, "N 2p": {"electrons_per_atom": 4.2, "centre_eV": -4.2, "lower_mark_eV": -5.6, "upper_mark_eV": -2.7}}, "states_at_the_fermi_level_per_eV_per_atom": 0.36, "mean_states_per_eV_per_atom_in_ranges_from_the_fermi_level": {"−1.5 to 0 eV": 0.11, "−0.3 to 0 eV": 0.35, "0 to 0.3 eV": 0.25, "0 to 1.5 eV": 0.33}, "shares_at_the_fermi_level_percent": {"Zr 4d": 63, "Sr 4d": 24, "N 2p": 8, "the rest": 4}, "states_at_the_fermi_level_per_eV_per_atom_of_its_element": {"Sr 4d": 0.53, "Zr 4d": 0.68, "N 2p": 0.059}}, "structure": {"cell": {"a": 3.607, "b": 4.493, "c": 11.161}, "sites": [["Sr", "2a", 0, 0, 0], ["Zr", "4i", 0, 0, 0.3133], ["N", "2c", 0.5, 0.5, 0], ["N", "4j", 0.5, 0, 0.2043]], "relaxed_in": "r²SCAN", "starting_structure": "a guess, made by putting other elements into a known structure and scaling its cell"}, "ground_state": {"method": "r²SCAN", "program": "our DFT code", "energy_above_hull_meV_per_atom": 59, "magnetic_order": "none"}, "notes_on_the_results": {"notes": ["Within 1.5 eV of the Fermi level the density of states, per eV and atom and averaged over about 0.1 eV, is highest (0.55) at the upper end of that range. Unaveraged, it is under 0.002, as in a gap or a very light band, from about −1.82 to −1.02 eV.", "The remaining notes are on the crystal's structure and ground state.", "The crystal lies 59 meV per atom above another structure of this formula, one from our own calculations in space group P-3m1."]}, "run_times": {"this_property": ["Our DFT code, r²SCAN single point with density of states, 2 runs (6 atoms, 10×10×10 k-mesh, 19×19×19 k-mesh for the density of states): 20 to 21 s each on 16 vCPUs (AMD EPYC).", "Of these, the runs added for the analysis of the shells (methods run: r²SCAN) used 5.3 vCPU-minutes.", "Of these, the runs added for the analysis of the Fermi level (methods run: r²SCAN) used 5.6 vCPU-minutes.", "A calculation may also rest on runs that weren't added for it."]}}